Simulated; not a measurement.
{"series": "The 180° wall on (010), with the tetragonal pattern reversed and the polar layers in register, which is locally Pbca, moving so that the threefold oxygens pass through the cations' plane, into the next tetrahedron along c, in HfO₂, on its own relaxed lattice, with a defect at (0, 0, 0) and (0.25, −0.25, 0.25) of the non-polar parent's cell, in a supercell of 168 sites", "what_changes": "the defect", "about": "These values are gathered from the members' own records, and the series may have further members that aren't given here. A pair of members is compared in the methods that have both. The methods disagree on it if two put it in opposite orders, each by more than any stated margin, and it's otherwise too close to tell if one is within that margin. Signs are counted likewise. A percentage is null where the mean size is within the margin. Agreement between methods doesn't show that they're right.", "quantities": [{"quantity": "the defect's binding energy to the wall, in eV", "methods_and_checks": ["Plane-wave PAW DFT at 0 K in the DFT code. The structures are r²SCAN+rVV10's, and the other methods are single points on those, scaled to their own lattices. No measured binding energy was found. In cells of 1.5 to 2.25 times the area, those of 54 cases in wurtzites changed on average by 7% of their mean size (one more took another form), three in PbTiO₃ by 27% and nine in HfO₂ by 23%."], "members": [{"member": "Al in place of Hf paired with a vacancy of O, with a charge of +1", "r²SCAN+rVV10": -0.003, "r²SCAN": -0.004, "PBEsol": -0.003, "LDA": -0.002, "HSE06": -0.005}, {"member": "Gd in place of Hf paired with a vacancy of O, with a charge of +1", "r²SCAN+rVV10": 0.041, "r²SCAN": 0.043, "PBEsol": 0.041, "LDA": 0.04, "HSE06": 0.038}, {"member": "La in place of Hf paired with a vacancy of O, with a charge of +1", "note": "Deep in A the search also found a form that is 0.71 eV lower in r²SCAN+rVV10. It isn't counted, since an atom had hopped or too much of the host had moved, so the form that is counted is only metastable. Deep in B the search also found a form that is 0.71 eV lower in r²SCAN+rVV10. It isn't counted, since an atom had hopped or too much of the host had moved, so the form that is counted is only metastable.", "r²SCAN+rVV10": 0.068, "r²SCAN": 0.068, "PBEsol": 0.064, "LDA": 0.065, "HSE06": 0.063}, {"member": "Si in place of Hf paired with a vacancy of O, neutral", "note": "The defect's own distortion blurs where the wall lies, so the wall's places are only numbered, as the bands join them. A wall can slide as it relaxes, and several starts can end as one, so the numbered places needn't be those where it was put, nor evenly spaced.", "r²SCAN+rVV10": -0.022, "r²SCAN": -0.021, "PBEsol": 0.073, "LDA": 0.053, "HSE06": -0.021}, {"member": "Sr in place of Hf paired with a vacancy of O, neutral", "r²SCAN": 0.116, "PBEsol": 0.109, "LDA": 0.108, "HSE06": 0.114}, {"member": "Ta in place of Hf paired with N in place of O, neutral", "r²SCAN+rVV10": 0.084, "r²SCAN": 0.089, "PBEsol": 0.081, "LDA": 0.078, "HSE06": 0.092}, {"member": "Y in place of Hf paired with a vacancy of O, with a charge of +1", "r²SCAN+rVV10": 0.026, "r²SCAN": 0.029, "PBEsol": 0.029, "LDA": 0.026, "HSE06": 0.023}]}, {"quantity": "the barrier of the step through the defect, as the mean of its two directions, less the clean wall's, in eV"}, {"quantity": "the highest climb to pass the defect, in the harder direction, less the clean wall's barrier, in eV"}]}